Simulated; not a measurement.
{"formula": "Rb3ScAs2", "space_group": "Ibam", "property": "Bader charges", "method": {"name": "r²SCAN+rVV10, with Bader's analysis of the density", "program": "our DFT code", "known_error": "In our tests on over 100 crystals, our DFT code's and VASP's mean charges of an element differed by 0.01 e in the median, and by about 0.3 e at most, in perchlorates, where our DFT code's match a calculation with all the electrons."}, "notes": ["A Bader charge is not an oxidation state: in a salt it's usually smaller, and in an alloy it also counts how the atoms share the space.", "Our own script averages the atoms' charges, and gives any maximum of the density on a bond between two like atoms of a non-metal or metalloid to those atoms."], "caution": "The crystal's structure or ground state is in some doubt; see the notes after the results.", "values": {"mean_charges_e": {"Rb": 0.72, "Sc": 1.61, "As": -1.89}, "mean_basin_volumes_Å3": {"Rb": 32.5, "Sc": 13.0, "As": 52.0}}, "structure": {"cell": {"a": 8.175, "b": 15.243, "c": 6.983}, "sites": [["Rb", "4a", 0, 0, 0.25], ["Rb", "8j", 0.2161, 0.3145, 0], ["Sc", "4b", 0.5, 0, 0.25], ["As", "8j", 0.1802, 0.5924, 0]], "relaxed_in": "r²SCAN+rVV10", "starting_structure": "a guess, made by putting other elements into another crystal's structure, and relaxing or resizing it with learned potentials"}, "ground_state": {"method": "r²SCAN+rVV10", "program": "our DFT code", "energy_above_hull_meV_per_atom": 0, "magnetic_order": "none"}, "notes_on_the_results": {"notes": ["The remaining notes are on the crystal's structure and ground state.", "At its size, the gap in r²SCAN+rVV10 is typically 20 to 40% too narrow, by our tests, and can be under half the real one."]}, "run_times": {"this_property": ["Our DFT code, r²SCAN+rVV10 single point with Bader charges (12 atoms, 96 k-points): 62 s on 4 vCPUs (Intel Xeon)."]}}